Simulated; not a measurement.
{"material": "Pm-3m ScPd₃(100) on R-3m NaTmS₂(10-14)", "family": "metals on semiconductors and insulators", "design": {"substrate": "NaTmS2", "film": "ScPd3", "fit": 1}, "method": "One abrupt interface between two stoichiometric slabs in vacuum, at 0 K, with the film strained to the substrate. Indices are on the axes of each space group's standard setting. Each crystal was relaxed beforehand in r²SCAN+rVV10 in VASP. The learned potential PET-MAD ranked its faces and endings, and with D3 chose the arrangement, and but for magnetic metals and some other magnets set the film's thinning and inner displacements and each slab's far face, which DFT holds as they are. r²SCAN+rVV10 in our DFT code (PAW, 480 eV, dipole correction) relaxed up to 6 Å on each side of the interface, and the same atoms of each slab alone, for up to three pairs of endings. The values are those of the pair with the highest work of separation less the cost of its two cuts, which is the potential's less what the bare slabs gain in DFT. Band edges are those of the unstrained bulk crystals in HSE06, plus any spin–orbit shift from r²SCAN in VASP, lined up by the atoms' potentials in each slab's middle, and followed to the interface along any field there.", "check_against_measurements": {"summary": "The barriers were compared with published measurements on 249 pairs, whatever face was measured and with a pair's two barriers related by its measured gap, and were 0.45 eV off for electrons and 0.53 for holes (root mean square), with the largest misses on wide gaps. Their differences between two substrates under one metal beat predicting none, though for electrons only narrowly without the gaps of over 5 eV, but those between two metals on one substrate didn't: they were 0.44 eV off against 0.38, though 70% of those measured at 0.2 eV or more had the right sign. The works were compared with those of 62 pairs, mostly from liquid drops on ceramics or glass and then raised by 28% (the median by which the solid metals' calculated surface energies exceed their liquids' measured surface tensions), and were 0.76 J/m² too high on average, most of all on nitrides, SiC and diamond, and their differences were worse than predicting none (1.04 against 0.54 J/m²). The dipole is unchecked. Where two metals' barriers were calculated to differ by 0.65 eV or more, the measured difference was typically a third of that, so a ranking of metals is the calculation's, and may not hold in real contacts. The 25 electron barriers that were calculated at 0.6 eV or less, with 1.5 eV or more for holes, were 0.5 eV too low on average. About a fifth of the library was added after this comparison: most of its magnets, ordered alloys and semimetals, every crystal of over 24 atoms, and those with Pr, Nd or a noble gas. Eleven electron barriers with those metals, seven of them Cr's, were then 0.77 eV off, or 0.43 without Cr on BN, which was 2.2 eV too low. Three more were stopped unfinished.", "properties": {"electron barrier": {"bar": "missed, with an error in a change of substrate of 0.63 eV, against a bar of 0.40 and 1.31 for predicting no change", "least_change_taken_as_resolved": "0.65 eV"}, "hole barrier": {"bar": "missed, with an error in a change of substrate of 0.80 eV, against a bar of 0.40 and 1.71 for predicting no change", "least_change_taken_as_resolved": "0.8 eV"}}, "failed": {"a barrier's change between two metals on one substrate": "an error of 0.44 eV, against a bar of 0.40 and 0.38 for predicting no change", "work of separation": "an error in a change of 1.04 J/m², against a bar of 0.45 and 0.54 for predicting no change"}}, "known_limit": "Against measurements of liquid metals on crystals with a gap, this method's works of separation did worse than predicting no change. They are those of ideal, clean faces, and can be many times the measured ones, above all on diamond, SiC and nitrides. Where our DFT code holds a lanthanide's 4f shell in the core, it uses pslibrary's PAW files with an added f projector. That projector was set by agreement with VASP, so a repeat in VASP isn't wholly independent.", "warnings": ["The 4f electrons of Tm are held in the core, as for a trivalent atom, by pslibrary's PAW files with an added f projector that was set by agreement with VASP.", "Nothing tests how far the two crystals would react in time, or whether this interface could be grown. Other faces, endings or oxygen contents can give very different values."], "substrate": {"formula": "NaTmS2", "space_group": "R-3m", "lattice_lengths_A": [3.896, 3.896, 19.649], "face": "(10-14)", "cells_in_the_ending": 1, "outer_planes_before_relaxing": "NaTmS₂, NaTmS₂ at 2.9 Å", "on_the_relaxed_bare_face": "each element's outermost atom lies at a depth of 0.0 Å for S, 0.1 Å for Na and 0.3 Å for Tm", "hse06_gap_eV": 3.17, "r2scan_rvv10_gap_without_spin_orbit_coupling_eV": 2.67, "spin_orbit_coupling_included": true, "bare_ionisation_energy_eV": 5.76, "bare_electron_affinity_eV": 2.6}, "film": {"formula": "ScPd3", "space_group": "Pm-3m", "lattice_lengths_A": [3.966, 3.966, 3.966], "face": "(100)", "cells_in_the_ending": 1, "outer_planes_before_relaxing": "ScPd, Pd₂ at 2.0 Å", "on_the_relaxed_bare_face": "each element's outermost atom lies at a depth of 0.0 Å for Pd and 0.1 Å for Sc", "note": "The lattice lengths are the unstrained crystal's, and the bare levels the strained film's.", "bare_work_function_eV": 4.21}, "fit": "2 cells of ScPd₃(100) on 1 of NaTmS₂(10-14), with [010] along [1-210], in 31.0 Å² and 52 atoms; the film is strained by +0.2% and −1.8% in the plane and +1.0% along its normal", "values": {"electron_barrier_eV": 0.84, "hole_barrier_eV": 2.33, "work_of_separation_J_per_m2": 1.5, "shortest_distance_across_A": 2.57, "interface_dipole_eV": 0.78}, "standard_errors": {}, "definitions": {"electron_barrier_eV": "The substrate's conduction edge less the Fermi level.", "hole_barrier_eV": "The Fermi level less the substrate's valence edge.", "work_of_separation_J_per_m2": "The energy to part the interface into two relaxed slabs, with the film still strained.", "shortest_distance_across_A": "The shortest distance between an atom of the substrate and one of the film.", "interface_dipole_eV": "How far joining raises the film's levels against the substrate's, from where a common vacuum level puts them."}, "search": ["the learned potential PET-MAD, with D3's dispersion, relaxed 32 placings of 2 pairs of endings, and has a work of separation of 1.76 J/m² for this one", "NaTmS₂ ends, before relaxing and in one cell of its face, in NaTmS₂, NaTmS₂ at 2.9 Å", "ScPd₃ ends, before relaxing and in one cell of its face, in ScPd, Pd₂ at 2.0 Å", "the potential has no spin, and was given Y in place of Tm"], "other_endings": ["in the same DFT with ScPd₃ ending in Pd₂, ScPd at 2.0 Å, which ranks 0.08 J/m² behind: electron barrier 1.34 eV, hole barrier 1.83 eV, dipole +0.91 eV and work of separation 1.42 J/m², with a bare work function of 4.84 eV for ScPd₃ and Pd–S nearest across (its joined cell's furthest atom, of S, moved 0.15 Å)"], "bonding": "shortest distance across 2.57 Å (Sc–S, the film's atom first); contacts within 1.17 times their covalent radii and 0.7 Å of both atoms' shortest: Sc–S 6.5 per nm² at 2.57–2.65 Å, Pd–Tm 3.2 per nm² at 2.71 Å, Pd–Na 3.2 per nm² at 2.90 Å", "structure": {"cell_A": [[3.896, 0.0, 0.0], [0.0, 7.946, 0.0], [0.0, 0.0, 43.2]], "symbols": "S Na Tm S S Na Tm S S Na Tm S S Na Tm S S Na Tm S S Na Tm S S Na Tm S Pd Pd Sc Pd Pd Pd Sc Pd Pd Pd Sc Pd Pd Pd Sc Pd Pd Pd Sc Pd Pd Pd Sc Pd", "substrate_atoms": 28, "positions_from_the_learned_potential_A": [[1.95, 6.44, 6.79], [0.0, 4.38, 6.92], [0.0, 0.28, 7.09], [1.95, 2.21, 7.01], [0.0, 0.43, 9.74], [1.95, 6.29, 9.73], [1.95, 2.36, 9.74], [3.9, 4.24, 9.83], [1.95, 2.41, 12.51], [0.0, 0.3, 12.59], [0.0, 4.28, 12.59], [1.95, 6.14, 12.68], [0.0, 4.32, 15.29], [1.95, 2.22, 15.37], [1.95, 6.19, 15.37], [3.9, 0.11, 15.46], [1.95, 6.23, 18.07], [0.0, 4.13, 18.15], [0.0, 0.15, 18.15], [1.95, 2.02, 18.24], [0.0, 0.2, 20.91], [1.95, 6.06, 20.95], [1.95, 2.1, 20.96], [3.89, 3.98, 21.08], [1.95, 2.1, 23.77], [3.89, 0.02, 23.68], [3.89, 4.08, 23.86], [1.95, 5.96, 23.84], [1.95, 4.01, 36.41], [0.0, 6.0, 36.4], [1.95, 6.0, 34.52], [0.0, 4.01, 34.45], [1.95, 4.01, 32.48], [0.0, 5.99, 32.48], [1.95, 5.99, 30.51], [0.0, 4.01, 30.5], [1.95, 4.01, 28.51], [0.0, 6.0, 28.5], [1.95, 6.0, 26.38], [0.0, 4.0, 26.65], [1.95, 0.04, 36.41], [0.0, 2.02, 36.4], [1.95, 2.02, 34.52], [0.0, 0.04, 34.45], [1.95, 0.04, 32.48], [0.0, 2.02, 32.48], [1.95, 2.02, 30.51], [0.0, 0.03, 30.5], [1.95, 0.04, 28.51], [0.0, 2.02, 28.5], [1.95, 2.02, 26.38], [0.0, 0.05, 26.64]], "relaxed_positions_A": [[1.95, 6.44, 6.79], [0.0, 4.38, 6.92], [0.0, 0.28, 7.09], [1.95, 2.21, 7.01], [0.0, 0.43, 9.74], [1.95, 6.29, 9.73], [1.95, 2.36, 9.74], [3.9, 4.24, 9.83], [1.95, 2.41, 12.51], [0.0, 0.3, 12.59], [0.0, 4.28, 12.59], [1.95, 6.14, 12.68], [0.0, 4.32, 15.29], [1.95, 2.22, 15.37], [1.95, 6.19, 15.37], [3.9, 0.11, 15.46], [1.95, 6.23, 18.07], [0.0, 4.13, 18.15], [0.0, 0.15, 18.15], [1.95, 2.02, 18.24], [0.0, 0.22, 20.85], [1.95, 6.03, 20.95], [1.95, 2.09, 20.95], [3.9, 3.93, 21.09], [1.95, 2.1, 23.7], [3.9, -0.01, 23.65], [3.9, 4.03, 23.84], [1.95, 5.89, 23.8], [1.95, 3.99, 36.3], [0.0, 5.98, 36.29], [1.95, 5.98, 34.42], [0.0, 3.99, 34.34], [1.95, 3.99, 32.37], [0.0, 5.98, 32.37], [1.95, 5.98, 30.4], [0.0, 3.99, 30.4], [1.95, 3.99, 28.4], [0.0, 5.98, 28.4], [1.95, 5.98, 26.36], [0.0, 3.98, 26.56], [1.95, 0.02, 36.3], [0.0, 2.01, 36.29], [1.95, 2.01, 34.42], [0.0, 0.02, 34.34], [1.95, 0.02, 32.37], [0.0, 2.01, 32.37], [1.95, 2.0, 30.4], [0.0, 0.02, 30.41], [1.95, 0.02, 28.41], [0.0, 2.0, 28.41], [1.95, 1.99, 26.34], [0.0, 0.03, 26.56]], "largest_force_eV_per_A": 0.039}, "run_times": ["structure search with the learned potential PET-MAD and D3 (52 atoms): 108 s on 16 vCPUs (AMD EPYC).", "r²SCAN+rVV10 potentials and edges of a bulk crystal in our DFT code (4 atoms): 8 s on 16 vCPUs (Intel Xeon).", "HSE06 band edges of a bulk crystal in our DFT code (4 atoms): 19 s on 16 vCPUs (AMD EPYC).", "r²SCAN+rVV10 relaxation of a slab in our DFT code, 5 runs (24 to 52 atoms): 37 to 104 s each on 16 vCPUs (AMD EPYC).", "r²SCAN+rVV10 single point of a slab in our DFT code, 5 runs (24 to 52 atoms): 14 to 171 s each on 16 vCPUs (AMD EPYC)."]}